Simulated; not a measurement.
{"formula": "Pd5Cu2Bi", "space_group": "I4/mmm", "property": "plasma frequency and Fermi velocity", "method": {"name": "r²SCAN", "program": "The DFT code and BoltzTraP2 26.3.1", "known_error": "In our tests on 28 metals, its plasma frequencies missed the measured ones by 13% in the median and were mostly too high, most of all in the magnets Fe and FeSn, at 1.7 and 2.6 times the measured."}, "notes": ["BoltzTraP2 interpolated the bands from 387 irreducible k-points. The sums over the Fermi surface are at 300 K, without spin–orbit coupling. The plasma frequency is Drude's, unscreened. All electrons are taken to have one mean free path λ, which isn't calculated. Correlations that make electrons heavier are left out."], "structure": {"cell": {"a": 4.104, "c": 14.396}, "sites": [["Pd", "2a", 0, 0, 0], ["Pd", "8g", 0, 0.5, 0.1399], ["Cu", "4e", 0, 0, 0.2486], ["Bi", "2b", 0, 0, 0.5]], "relaxed_in": "r²SCAN", "starting_structure": "a guess, made by putting other elements into another crystal's structure, and relaxing or resizing it with learned potentials"}, "values": {"plasma_frequency_eV": 4.19, "rms_fermi_velocity_1e5_m_per_s": 4.31, "resistivity_times_mean_free_path_1e-16_ohm_m2": 13.1, "lowest_plasma_frequency_eV": 4.05, "highest_plasma_frequency_eV": 4.47, "resistivity_times_mean_free_path_along_best_axis_1e-16_ohm_m2": 11.7, "resistivity_times_mean_free_path_along_worst_axis_1e-16_ohm_m2": 14.0}, "ground_state": {"method": "r²SCAN", "program": "dft", "energy_above_hull_meV_per_atom": 0, "magnetic_order": "none"}, "notes_on_the_results": {"notes": ["The plasma frequency is 4.05 eV in the ab plane and 4.47 along c, with a root mean square of 4.19. On their own k-mesh, these sums have 0.55 states per eV and atom at the Fermi level.", "The resistivity times λ is 14.0 × 10⁻¹⁶ Ω m² in the ab plane and 11.7 along c, with a harmonic mean of 13.1."]}, "run_times": {"this_property": ["r²SCAN single point with band energies, 2 runs (8 atoms, 400 k-points): 15 s (bands at 65 k-points) and 22 s (bands at 161 k-points) on 4 vCPUs (AMD EPYC).", "r²SCAN single point with band energies, 3 runs (8 atoms, 400 k-points): from 13 s to 17 s (both of those: bands at 320 k-points) on 16 vCPUs (AMD EPYC), summing to 43 s.", "BoltzTraP2, band interpolation and Boltzmann transport, 3 runs (8 atoms, 5 bands): from 8 s (65 irreducible k-points) to 10 s (387 irreducible k-points) on 4 vCPUs (AMD EPYC), summing to 26 s.", "Together these used 16 vCPU-minutes."]}}